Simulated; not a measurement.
{"formula": "Fr3RhH6", "space_group": "Fm-3m", "property": "relaxed structure and formation energy", "method": {"name": "r²SCAN", "program": "dft", "known_error": "On compounds other than oxides and halides in our tests, it missed measured formation enthalpies by 0.06 eV per atom and volumes by 1.6% on average."}, "notes": ["A learned potential took the relaxation's first steps, and DFT finished it. No distortion of lower symmetry was looked for, except any that an order of spins or orbitals brings, so the crystal may be unstable against one.", "The values with spin–orbit coupling rest on a further run, with no atom moved. All the others leave it out.", "The hull is built from a list of measured and predicted phases of these elements, in the same method. Most of those were relaxed by a learned potential and then loosely by DFT, which in a few left the potential's cell as it was.", "The formation energy leaves out zero-point energy, which matters with so much hydrogen.", "A label such as Fr1 counts that element's sites, in the structure's order.", "The formation energy is relative to bcc Fr (a calculated form, as the solid has never been made), fcc Rh and H₂ molecules.", "Our list of phases has no other structure of this formula, so none was compared.", "Nearly all the compounds of Fr from which the hull is built are copies of like elements' compounds, so a missing competing phase is likelier than usual.", "Francium has no stable isotope, so this crystal is radioactive.", "The gap in r²SCAN is typically 20 to 30% too narrow, by our tests."], "structure": {"cell": {"a": 9.295}, "sites": [["Fr", "4a", 0, 0, 0], ["Fr", "8c", 0.25, 0.25, 0.25], ["Rh", "4b", 0.5, 0.5, 0.5], ["H", "24e", 0.32, 0, 0]], "relaxed_in": "r²SCAN", "before_relaxation": {"source": "a guess, made by putting other elements into another crystal's structure, with its cell estimated from like compounds, by learned potentials and a fit to DFT's volumes", "space_group": "Fm-3m", "cell": {"a": 9.221}, "sites": [["Fr", "4a", 0, 0, 0], ["Fr", "8c", 0.25, 0.25, 0.25], ["Rh", "4b", 0.5, 0.5, 0.5], ["H", "24e", 0.3174, 0, 0]]}}, "values": {"formation_energy_eV_per_atom": -0.34, "energy_above_hull_meV_per_atom": 0, "band_gap_eV": 3.09, "gap_is_direct": true, "least_direct_gap_eV": 3.09, "density_g_per_cm3": 6.44, "volume_Å3_per_atom": 20.07, "magnetic_order": "none", "formation_energy_with_spin_orbit_eV_per_atom": -0.343, "band_gap_with_spin_orbit_eV": 3.03, "least_direct_gap_with_spin_orbit_eV": 3.03, "dimensions_of_bonding": 3, "is_polar": false, "nearest_neighbours_Å": {"Rh–H": 1.67, "Fr–H": 2.97}, "neighbours": {"Fr1": "6 H at 2.97 Å [FrH₆ octahedron]", "Fr2": "12 H at 3.35 Å", "Rh": "6 H at 1.67 Å [RhH₆ octahedron]", "H": "1 Rh at 1.67 Å and 5 Fr (1 at 2.97 and 4 at 3.35 Å)"}, "lowest_mixture_of_other_formulas": [{"formula": "Fr3Rh2H9", "space_group": "P6_3/mmc", "share_of_atoms": 0.7, "formation_energy_eV_per_atom": -0.317, "structure_is_by_analogy": true}, {"formula": "FrH", "space_group": "Fm-3m", "share_of_atoms": 0.3, "formation_energy_eV_per_atom": -0.188, "structure_is_by_analogy": true}], "energy_above_that_mixture_meV_per_atom": -61}, "notes_on_the_results": {"notes": ["The relaxed crystal is itself among the listed phases, one built by analogy with a form of Cs₃RhH₆.", "No moments survive from a start with parallel spins.", "The band gap is direct, at Γ."]}, "run_times": {"relaxation_and_ground_state": ["The learned potential PET-MAD, first guess at the structure, which DFT may not use (10 atoms): 12 s on 4 vCPUs (AMD EPYC).", "r²SCAN single point, 3 runs (10 atoms): from 5 s (3×3×3 k-mesh) to 26 s (4×4×4 k-mesh, spin-polarised) on 4 vCPUs (Intel Xeon), summing to 39 s.", "r²SCAN relaxation (10 atoms, 4×4×4 k-mesh, 4 steps): 18 s on 4 vCPUs (Intel Xeon).", "r²SCAN single point with band energies, 2 runs (10 atoms, 4×4×4 k-mesh): 7 s (bands at 2 k-points) and 17 s (bands at 32 k-points) on 4 vCPUs (Intel Xeon).", "r²SCAN+SOC single point with band energies (10 atoms, 3×3×3 k-mesh, bands at 7 k-points): 52 s on 4 vCPUs (Intel Xeon).", "Together these used 9.7 vCPU-minutes."]}}